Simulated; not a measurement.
{"material": "P6₃/mmc Ti₃Al(0001) on P6₃22 BaAl₂O₄(0001)", "family": "metals on semiconductors and insulators", "design": {"substrate": "BaAl2O4", "film": "Ti3Al", "fit": 1}, "method": "One abrupt interface between two stoichiometric slabs in vacuum, at 0 K, with the film strained to the substrate. Indices are on the axes of each space group's standard setting. Each crystal was relaxed beforehand in r²SCAN+rVV10 in VASP. The learned potential PET-MAD ranked its faces and endings, and with D3 chose the arrangement, and but for magnetic metals and some other magnets set the film's thinning and inner displacements and each slab's far face, which DFT holds as they are. r²SCAN+rVV10 in our DFT code (PAW, 480 eV, dipole correction) relaxed up to 6 Å on each side of the interface, and the same atoms of each slab alone, for up to three pairs of endings. The values are those of the pair with the highest work of separation less the cost of its two cuts, which is the potential's less what the bare slabs gain in DFT. Band edges are those of the unstrained bulk crystals in HSE06, plus any spin–orbit shift from r²SCAN in VASP, lined up by the atoms' potentials in each slab's middle, and followed to the interface along any field there.", "check_against_measurements": {"summary": "The barriers were compared with published measurements on 249 pairs, whatever face was measured and with a pair's two barriers related by its measured gap, and were 0.45 eV off for electrons and 0.53 for holes (root mean square), with the largest misses on wide gaps. Their differences between two substrates under one metal beat predicting none, though for electrons only narrowly without the gaps of over 5 eV, but those between two metals on one substrate didn't: they were 0.44 eV off against 0.38, though 70% of those measured at 0.2 eV or more had the right sign. The works were compared with those of 62 pairs, mostly from liquid drops on ceramics or glass and then raised by 28% (the median by which the solid metals' calculated surface energies exceed their liquids' measured surface tensions), and were 0.76 J/m² too high on average, most of all on nitrides, SiC and diamond, and their differences were worse than predicting none (1.04 against 0.54 J/m²). The dipole is unchecked. Where two metals' barriers were calculated to differ by 0.65 eV or more, the measured difference was typically a third of that, so a ranking of metals is the calculation's, and may not hold in real contacts. The 25 electron barriers that were calculated at 0.6 eV or less, with 1.5 eV or more for holes, were 0.5 eV too low on average. About a fifth of the library was added after this comparison: most of its magnets, ordered alloys and semimetals, every crystal of over 24 atoms, and those with Pr, Nd or a noble gas. Eleven electron barriers with those metals, seven of them Cr's, were then 0.77 eV off, or 0.43 without Cr on BN, which was 2.2 eV too low. Three more were stopped unfinished.", "properties": {"electron barrier": {"bar": "missed, with an error in a change of substrate of 0.63 eV, against a bar of 0.40 and 1.31 for predicting no change", "least_change_taken_as_resolved": "0.65 eV"}, "hole barrier": {"bar": "missed, with an error in a change of substrate of 0.80 eV, against a bar of 0.40 and 1.71 for predicting no change", "least_change_taken_as_resolved": "0.8 eV"}}, "failed": {"a barrier's change between two metals on one substrate": "an error of 0.44 eV, against a bar of 0.40 and 0.38 for predicting no change", "work of separation": "an error in a change of 1.04 J/m², against a bar of 0.45 and 0.54 for predicting no change"}}, "known_limit": "Against measurements of liquid metals on crystals with a gap, this method's works of separation did worse than predicting no change. They are those of ideal, clean faces, and can be many times the measured ones, above all on diamond, SiC and nitrides.", "warnings": ["Nothing tests how far the two crystals would react in time, or whether this interface could be grown. Other faces, endings or oxygen contents can give very different values."], "substrate": {"formula": "BaAl2O4", "space_group": "P6_322", "lattice_lengths_A": [5.183, 5.183, 8.867], "face": "(0001)", "cells_in_the_ending": 1, "outer_planes_before_relaxing": "Al, O₃ at 0.5 Å, Al at 1.0 Å, BaO at 2.7 Å", "on_the_relaxed_bare_face": "each element's outermost atom lies at a depth of 0.0 Å for Al, 0.2 Å for O and 2.4 Å for Ba", "hse06_gap_eV": 5.63, "r2scan_rvv10_gap_without_spin_orbit_coupling_eV": 4.43, "spin_orbit_coupling_included": true, "bare_ionisation_energy_eV": 7.17, "bare_electron_affinity_eV": 1.54}, "film": {"formula": "Ti3Al", "space_group": "P6_3/mmc", "lattice_lengths_A": [5.74, 5.74, 4.624], "face": "(0001)", "cells_in_the_ending": 1, "outer_planes_before_relaxing": "Ti₃Al, Ti₃Al at 2.3 Å", "on_the_relaxed_bare_face": "each element's outermost atom lies at a depth of 0.0 Å for Al and 0.2 Å for Ti", "note": "The lattice lengths are the unstrained crystal's, and the bare levels the strained film's.", "bare_work_function_eV": 4.12}, "fit": "3 cells of Ti₃Al(0001) on 4 of BaAl₂O₄(0001), with [01-10] along [11-20], in 93.1 Å² and 200 atoms; the film is strained by +4.3% and +4.3% in the plane and −2.4% along its normal", "values": {"electron_barrier_eV": 1.18, "hole_barrier_eV": 4.45, "work_of_separation_J_per_m2": 2.2, "shortest_distance_across_A": 2.03, "interface_dipole_eV": 1.39}, "standard_errors": {}, "definitions": {"electron_barrier_eV": "The substrate's conduction edge less the Fermi level.", "hole_barrier_eV": "The Fermi level less the substrate's valence edge.", "work_of_separation_J_per_m2": "The energy to part the interface into two relaxed slabs, with the film still strained.", "shortest_distance_across_A": "The shortest distance between an atom of the substrate and one of the film.", "interface_dipole_eV": "How far joining raises the film's levels against the substrate's, from where a common vacuum level puts them."}, "search": ["the learned potential PET-MAD, with D3's dispersion, relaxed 32 placings of 2 pairs of endings, and has a work of separation of 2.32 J/m² for this one", "BaAl₂O₄ ends, before relaxing and in one cell of its face, in Al, O₃ at 0.5 Å, Al at 1.0 Å, BaO at 2.7 Å", "Ti₃Al ends, before relaxing and in one cell of its face, in Ti₃Al, Ti₃Al at 2.3 Å"], "other_endings": ["in the same DFT with BaAl₂O₄ ending in BaO, Al at 1.7 Å, O₃ at 2.2 Å, Al at 2.7 Å, which ranks 0.75 J/m² behind: electron barrier 0.71 eV, hole barrier 4.92 eV, dipole +2.98 eV and work of separation 1.44 J/m², with a bare ionisation energy of 6.06 eV for BaAl₂O₄ and Ti–O nearest across (its joined cell's furthest atom, of Ti, moved 0.45 Å)"], "bonding": "shortest distance across 2.03 Å (Ti–O, the film's atom first); contacts within 1.17 times their covalent radii and 0.7 Å of both atoms' shortest: Ti–O 8.6 per nm² at 2.03–2.18 Å, Al–Al 3.2 per nm² at 2.65–2.71 Å, Ti–Al 9.7 per nm² at 2.66–2.77 Å", "structure": {"cell_A": [[10.367, 0.0, 0.0], [-5.183, 8.978, 0.0], [0.0, 0.0, 44.8]], "symbols": "Ba O Al O O O Al Ba O Al O O O Al Ba O Al O O O Al Ba O Al O O O Al Ba O Al O O O Al Ba O Al O O O Al Ba O Al O O O Al Ba O Al O O O Al Ba O Al O O O Al Ba O Al O O O Al Ba O Al O O O Al Ba O Al O O O Al Ba O Al O O O Al Ba O Al O O O Al Ba O Al O O O Al Ba O Al O O O Al Ba O Al O O O Al Ba O Al O O O Al Ba O Al O O O Al Ba O Al O O O Al Ti Ti Ti Al Ti Ti Ti Al Ti Ti Ti Al Ti Ti Ti Al Ti Ti Ti Al Ti Ti Ti Al Ti Ti Ti Al Ti Ti Ti Al Ti Ti Ti Al Ti Ti Ti Al Ti Ti Ti Al Ti Ti Ti Al Ti Ti Ti Al Ti Ti Ti Al Ti Ti Ti Al", "substrate_atoms": 140, "positions_from_the_learned_potential_A": [[5.18, 8.98, 6.88], [2.6, 1.5, 6.62], [2.59, 1.5, 8.35], [8.68, 2.91, 8.93], [0.91, 1.58, 8.93], [0.77, 4.5, 8.94], [-0.0, 2.99, 9.41], [10.37, 0.0, 11.15], [0.0, 2.99, 11.15], [-0.0, 2.99, 12.89], [-0.77, 4.49, 13.37], [-0.91, 1.58, 13.37], [1.68, 2.91, 13.37], [2.59, 1.5, 13.85], [0.0, 0.0, 15.59], [2.59, 1.5, 15.59], [2.59, 1.5, 17.33], [-1.68, 2.91, 17.8], [0.91, 1.58, 17.8], [0.77, 4.49, 17.8], [-0.0, 2.99, 18.28], [0.0, 0.0, 20.02], [-0.0, 2.99, 20.02], [-0.0, 2.99, 21.76], [-0.77, 4.49, 22.24], [-0.91, 1.58, 22.24], [1.68, 2.91, 22.24], [2.59, 1.49, 22.74], [10.34, 0.04, 24.32], [2.6, 1.47, 24.53], [2.59, 1.4, 26.28], [8.62, 2.54, 27.01], [0.93, 1.42, 26.9], [0.48, 4.15, 25.94], [-0.0, 2.92, 27.02], [7.77, 4.49, 6.88], [0.01, 5.98, 6.62], [-0.0, 5.99, 8.35], [6.09, 7.4, 8.93], [-1.68, 6.07, 8.93], [3.36, 0.01, 8.94], [-2.59, 7.48, 9.41], [7.77, 4.49, 11.15], [-2.59, 7.48, 11.15], [-2.59, 7.48, 12.89], [1.82, 0.0, 13.37], [-3.5, 6.07, 13.37], [-0.91, 7.4, 13.37], [-0.0, 5.99, 13.85], [-2.59, 4.49, 15.59], [-0.0, 5.99, 15.59], [-0.0, 5.99, 17.33], [-4.27, 7.4, 17.8], [-1.68, 6.07, 17.8], [-1.82, 8.98, 17.8], [-2.59, 7.48, 18.28], [-2.59, 4.49, 20.02], [-2.59, 7.48, 20.02], [-2.59, 7.48, 21.76], [1.82, 0.0, 22.24], [-3.5, 6.07, 22.24], [-0.91, 7.4, 22.24], [-0.01, 5.99, 22.72], [7.76, 4.48, 24.37], [-0.13, 6.23, 24.48], [-0.05, 5.8, 26.17], [-4.04, 7.27, 26.0], [-1.64, 5.92, 26.92], [-1.81, 8.9, 26.88], [-2.68, 7.37, 27.03], [-0.0, 8.98, 6.88], [7.78, 1.5, 6.62], [7.78, 1.5, 8.35], [3.5, 2.91, 8.93], [6.1, 1.58, 8.93], [5.95, 4.5, 8.94], [5.18, 2.99, 9.41], [5.18, 0.0, 11.15], [5.18, 2.99, 11.15], [5.18, 2.99, 12.89], [4.41, 4.49, 13.37], [4.27, 1.58, 13.37], [6.86, 2.91, 13.37], [7.78, 1.5, 13.85], [5.18, 0.0, 15.59], [7.78, 1.5, 15.59], [7.78, 1.5, 17.33], [3.5, 2.91, 17.8], [6.09, 1.58, 17.8], [5.95, 4.49, 17.8], [5.18, 2.99, 18.28], [5.18, 0.0, 20.02], [5.18, 2.99, 20.02], [5.18, 2.99, 21.76], [4.41, 4.49, 22.24], [4.27, 1.58, 22.24], [6.86, 2.91, 22.24], [7.8, 1.53, 22.71], [-0.05, 8.9, 24.33], [8.17, 1.88, 24.39], [7.7, 1.42, 25.99], [3.46, 2.8, 26.92], [5.99, 1.76, 25.94], [5.93, 4.47, 26.92], [5.24, 2.84, 27.03], [2.59, 4.49, 6.88], [5.19, 5.98, 6.62], [5.18, 5.99, 8.35], [0.9, 7.4, 8.93], [3.51, 6.07, 8.93], [8.54, 0.01, 8.94], [2.59, 7.48, 9.41], [2.59, 4.49, 11.15], [2.59, 7.48, 11.15], [2.59, 7.48, 12.89], [1.82, 8.98, 13.37], [1.68, 6.07, 13.37], [4.27, 7.4, 13.37], [5.18, 5.99, 13.85], [2.59, 4.49, 15.59], [5.18, 5.99, 15.59], [5.18, 5.99, 17.33], [0.91, 7.4, 17.8], [3.5, 6.07, 17.8], [3.36, 8.98, 17.8], [2.59, 7.48, 18.28], [2.59, 4.49, 20.02], [2.59, 7.48, 20.02], [2.59, 7.48, 21.76], [1.82, 8.98, 22.24], [1.68, 6.07, 22.24], [4.27, 7.4, 22.24], [5.17, 5.97, 22.73], [2.61, 4.43, 24.34], [5.0, 5.66, 24.46], [5.22, 5.92, 26.17], [0.92, 7.01, 27.0], [3.59, 6.03, 26.88], [2.96, 8.72, 25.89], [2.62, 7.51, 27.05], [0.72, 1.35, 38.07], [3.51, 8.94, 38.06], [8.7, 2.74, 38.06], [6.04, 7.34, 38.18], [4.34, 7.34, 35.91], [-3.48, 8.81, 35.92], [6.89, 5.87, 35.92], [9.5, 1.36, 35.84], [0.82, 1.36, 33.63], [3.47, 8.87, 33.63], [8.65, 2.82, 33.63], [6.04, 7.34, 33.63], [4.39, 7.25, 31.41], [-3.51, 8.82, 31.41], [6.91, 5.87, 31.41], [9.52, 1.39, 31.39], [0.82, 1.3, 29.06], [3.36, 8.74, 29.44], [8.59, 2.72, 29.04], [6.11, 7.34, 29.24], [5.91, 4.35, 38.07], [3.51, 2.96, 38.06], [3.51, 5.73, 38.06], [6.04, 1.35, 38.18], [4.34, 1.35, 35.91], [6.89, 2.83, 35.92], [1.71, 8.87, 35.92], [4.31, 4.35, 35.84], [6.01, 4.35, 33.63], [3.47, 2.88, 33.63], [3.47, 5.82, 33.63], [6.04, 1.36, 33.63], [4.32, 1.36, 31.4], [6.9, 2.8, 31.4], [1.59, 8.86, 31.41], [4.32, 4.33, 31.31], [6.06, 4.41, 29.05], [3.44, 2.89, 29.05], [3.59, 5.86, 28.97], [5.99, 1.39, 29.22], [0.72, 7.34, 38.07], [-1.67, 5.95, 38.06], [-1.67, 8.73, 38.06], [0.85, 4.35, 38.18], [-0.84, 4.35, 35.91], [1.7, 5.82, 35.92], [1.71, 2.88, 35.92], [-0.87, 7.34, 35.84], [0.82, 7.35, 33.63], [-1.71, 5.88, 33.63], [-1.72, 8.81, 33.63], [0.86, 4.35, 33.63], [-0.87, 4.35, 31.41], [1.73, 5.82, 31.29], [1.72, 2.86, 31.4], [-0.89, 7.32, 31.32], [0.79, 7.36, 29.02], [-1.72, 5.82, 29.02], [-1.74, 8.85, 29.1], [0.77, 4.21, 29.26]], "relaxed_positions_A": [[5.18, 8.98, 6.88], [2.6, 1.5, 6.62], [2.59, 1.5, 8.35], [8.68, 2.91, 8.93], [0.91, 1.58, 8.93], [0.77, 4.5, 8.94], [-0.0, 2.99, 9.41], [10.37, 0.0, 11.15], [0.0, 2.99, 11.15], [0.0, 2.99, 12.89], [-0.77, 4.49, 13.37], [-0.91, 1.58, 13.37], [1.68, 2.91, 13.37], [2.59, 1.5, 13.85], [0.0, 0.0, 15.59], [2.59, 1.5, 15.59], [2.59, 1.5, 17.33], [-1.68, 2.91, 17.8], [0.91, 1.58, 17.8], [0.77, 4.49, 17.8], [0.0, 2.99, 18.28], [0.0, 0.0, 20.02], [0.0, 2.99, 20.02], [0.0, 2.99, 21.76], [-0.77, 4.49, 22.24], [-0.91, 1.58, 22.24], [1.68, 2.91, 22.24], [2.59, 1.49, 22.75], [10.33, 0.06, 24.35], [2.59, 1.47, 24.54], [2.59, 1.41, 26.29], [8.63, 2.54, 27.01], [0.92, 1.45, 26.89], [0.43, 4.15, 25.87], [0.01, 2.97, 27.04], [7.77, 4.49, 6.88], [0.01, 5.98, 6.62], [0.0, 5.99, 8.35], [6.09, 7.4, 8.93], [-1.68, 6.07, 8.93], [3.36, 0.01, 8.94], [-2.59, 7.48, 9.41], [7.77, 4.49, 11.15], [-2.59, 7.48, 11.15], [-2.59, 7.48, 12.89], [1.82, 0.0, 13.37], [-3.5, 6.07, 13.37], [-0.91, 7.4, 13.37], [0.0, 5.99, 13.85], [-2.59, 4.49, 15.59], [0.0, 5.99, 15.59], [0.0, 5.99, 17.33], [-4.27, 7.4, 17.8], [-1.68, 6.07, 17.8], [-1.82, 8.98, 17.8], [-2.59, 7.48, 18.28], [-2.59, 4.49, 20.02], [-2.59, 7.48, 20.02], [-2.59, 7.48, 21.76], [1.82, 0.0, 22.24], [-3.5, 6.07, 22.24], [-0.91, 7.4, 22.24], [-0.01, 5.99, 22.74], [7.75, 4.48, 24.43], [-0.14, 6.25, 24.48], [-0.06, 5.81, 26.17], [-4.0, 7.24, 25.91], [-1.65, 5.93, 26.92], [-1.84, 8.91, 26.9], [-2.73, 7.37, 27.05], [-0.0, 8.98, 6.88], [7.78, 1.5, 6.62], [7.78, 1.5, 8.35], [3.5, 2.91, 8.93], [6.1, 1.58, 8.93], [5.95, 4.5, 8.94], [5.18, 2.99, 9.41], [5.18, 0.0, 11.15], [5.18, 2.99, 11.15], [5.18, 2.99, 12.89], [4.41, 4.49, 13.37], [4.27, 1.58, 13.37], [6.86, 2.91, 13.37], [7.78, 1.5, 13.85], [5.18, 0.0, 15.59], [7.78, 1.5, 15.59], [7.78, 1.5, 17.33], [3.5, 2.91, 17.8], [6.09, 1.58, 17.8], [5.95, 4.49, 17.8], [5.18, 2.99, 18.28], [5.18, 0.0, 20.02], [5.18, 2.99, 20.02], [5.18, 2.99, 21.76], [4.41, 4.49, 22.24], [4.27, 1.58, 22.24], [6.86, 2.91, 22.24], [7.8, 1.53, 22.73], [-0.05, 8.89, 24.37], [8.22, 1.91, 24.39], [7.69, 1.43, 25.98], [3.47, 2.8, 26.91], [6.0, 1.87, 25.82], [5.91, 4.49, 26.95], [5.26, 2.82, 27.04], [2.59, 4.49, 6.88], [5.19, 5.98, 6.62], [5.18, 5.99, 8.35], [0.9, 7.4, 8.93], [3.51, 6.07, 8.93], [8.54, 0.01, 8.94], [2.59, 7.48, 9.41], [2.59, 4.49, 11.15], [2.59, 7.48, 11.15], [2.59, 7.48, 12.89], [1.82, 8.98, 13.37], [1.68, 6.07, 13.37], [4.27, 7.4, 13.37], [5.18, 5.99, 13.85], [2.59, 4.49, 15.59], [5.18, 5.99, 15.59], [5.18, 5.99, 17.33], [0.91, 7.4, 17.8], [3.5, 6.07, 17.8], [3.36, 8.98, 17.8], [2.59, 7.48, 18.28], [2.59, 4.49, 20.02], [2.59, 7.48, 20.02], [2.59, 7.48, 21.76], [1.82, 8.98, 22.24], [1.68, 6.07, 22.24], [4.27, 7.4, 22.24], [5.17, 5.96, 22.75], [2.62, 4.43, 24.39], [4.99, 5.62, 24.47], [5.22, 5.93, 26.18], [0.92, 7.0, 27.0], [3.58, 6.05, 26.85], [2.85, 8.7, 25.78], [2.62, 7.57, 27.06], [0.7, 1.34, 38.06], [3.49, 8.93, 38.06], [8.68, 2.73, 38.06], [6.02, 7.33, 38.17], [4.32, 7.33, 35.91], [-3.5, 8.8, 35.91], [6.87, 5.86, 35.91], [9.48, 1.35, 35.84], [0.8, 1.35, 33.62], [3.45, 8.86, 33.62], [8.63, 2.81, 33.62], [6.02, 7.33, 33.62], [4.35, 7.22, 31.42], [-3.54, 8.81, 31.41], [6.91, 5.88, 31.41], [9.52, 1.4, 31.4], [0.77, 1.27, 29.01], [3.36, 8.74, 29.46], [8.6, 2.65, 29.03], [6.05, 7.34, 29.23], [5.89, 4.33, 38.06], [3.49, 2.94, 38.06], [3.49, 5.72, 38.06], [6.02, 1.34, 38.17], [4.32, 1.34, 35.91], [6.87, 2.82, 35.91], [1.69, 8.86, 35.91], [4.29, 4.34, 35.84], [5.99, 4.34, 33.62], [3.45, 2.87, 33.62], [3.45, 5.8, 33.62], [6.02, 1.35, 33.62], [4.32, 1.38, 31.38], [6.89, 2.79, 31.4], [1.58, 8.84, 31.42], [4.29, 4.33, 31.33], [5.99, 4.39, 29.05], [3.46, 2.9, 29.02], [3.58, 5.86, 28.95], [6.01, 1.37, 29.2], [0.7, 7.33, 38.06], [-1.69, 5.94, 38.06], [-1.69, 8.71, 38.06], [0.83, 4.33, 38.17], [-0.86, 4.34, 35.91], [1.69, 5.81, 35.91], [1.69, 2.87, 35.91], [-0.89, 7.33, 35.84], [0.8, 7.34, 33.62], [-1.73, 5.87, 33.62], [-1.74, 8.8, 33.62], [0.84, 4.34, 33.62], [-0.9, 4.36, 31.4], [1.72, 5.82, 31.29], [1.71, 2.82, 31.38], [-0.91, 7.31, 31.34], [0.78, 7.34, 29.02], [-1.74, 5.88, 29.02], [-1.76, 8.82, 29.08], [0.74, 4.19, 29.27]], "largest_force_eV_per_A": 0.049}, "run_times": ["structure search with the learned potential PET-MAD and D3 (200 atoms): 348 s on 16 vCPUs (Intel Xeon).", "r²SCAN+rVV10 potentials and edges of a bulk crystal in our DFT code (14 atoms): 6 s on 16 vCPUs (AMD EPYC).", "HSE06 band edges of a bulk crystal in our DFT code (14 atoms): 11 s on 16 vCPUs (AMD EPYC).", "r²SCAN+rVV10 relaxation of a slab in our DFT code, 5 runs (60 to 200 atoms): 38 to 579 s each on 16 vCPUs (AMD EPYC).", "r²SCAN+rVV10 single point of a slab in our DFT code, 2 runs (200 atoms): 171 to 277 s each on 60 vCPUs (AMD EPYC, Intel Xeon).", "r²SCAN+rVV10 single point of a slab in our DFT code, 3 runs (60 to 140 atoms): 29 to 132 s each on 16 vCPUs (AMD EPYC)."]}